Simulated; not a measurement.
{"material": "amorphous Si₄₇Y₄₅La₈ oxide", "family": "silicate, aluminate and oxynitride glasses", "design": {"Al": 0, "Mg": 0, "Sr": 0, "La": 8, "Y": 45, "Sc": 0, "Ta": 0, "Ti": 0, "nitrogen": 0}, "nominal_atomic_percent": {"Si": 17.18, "Y": 16.45, "La": 2.92, "O": 63.44}, "method": "One small cell of this glass, which a learned potential quenched from the melt. r²SCAN in the DFT code relaxed the atoms without spin, in a cell whose volume the potential had set, and HSE06 was run on the result. A gap lies between a cell's highest filled and lowest empty levels at Γ, so tail and defect states count. The formation energy is from the elements' crystals and O₂ and N₂ molecules, with no correction. The quench is many orders of magnitude faster than any real melt's, and the glass has no hydrogen or pores, so a deposited film may be denser or lighter. This composition may crystallise or unmix when it is really melted.", "check_against_measurements": "None of these values has been checked against measurements.", "atoms_in_the_cell": {"La": 2, "O": 52, "Si": 14, "Y": 14}, "shows_crystalline_order": false, "formation_energy_ev_per_atom": -3.429, "r2scan_gap_ev": 4.673, "hse06_gap_ev": 5.831, "relaxation": {"converged": true, "steps": 6, "energy_change_ev": -0.067, "largest_force_left_ev_per_angstrom": 0.039}, "structure_from_the_learned_potential": {"cubic_cell_side_angstrom": 10.396, "positions_angstrom": {"La": [[0.171, 4.999, 2.407], [1.365, 0.16, 0.656]], "O": [[5.085, 8.604, 7.792], [1.645, 8.339, 9.667], [9.924, 5.638, 8.122], [9.783, 1.532, 5.99], [4.893, 1.968, 5.238], [1.9, 5.485, 9.463], [6.974, 5.641, 2.635], [9.5, 8.068, 8.946], [6.786, 9.114, 2.411], [7.966, 0.612, 3.733], [4.902, 7.277, 1.823], [3.266, 0.77, 3.59], [7.309, 2.471, 6.258], [5.81, 1.068, 2.302], [4.582, 4.267, 1.444], [4.94, 9.71, 4.884], [1.013, 8.143, 6.978], [2.399, 8.752, 1.969], [6.373, 3.905, 4.331], [0.128, 1.928, 1.354], [5.344, 4.165, 6.799], [0.646, 7.494, 3.647], [5.766, 7.093, 5.362], [2.167, 6.186, 2.037], [0.214, 10.221, 8.624], [4.297, 3.055, 9.477], [2.884, 0.206, 6.21], [5.236, 0.618, 9.124], [3.51, 4.253, 4.057], [10.016, 4.546, 0.114], [4.188, 9.0, 10.347], [8.642, 1.827, 8.487], [8.104, 7.043, 6.966], [8.916, 5.182, 4.383], [8.042, 0.639, 0.911], [10.304, 9.849, 2.711], [2.393, 3.116, 6.167], [3.241, 7.544, 4.136], [2.597, 1.11, 9.001], [1.108, 3.198, 3.75], [6.72, 8.895, 9.807], [1.322, 5.363, 5.179], [4.819, 5.523, 9.512], [7.521, 6.305, 9.406], [8.507, 3.393, 2.62], [9.172, 7.47, 1.871], [3.611, 1.227, 0.934], [7.817, 10.323, 6.967], [0.967, 3.411, 8.398], [8.916, 8.265, 4.488], [3.645, 6.351, 7.172], [6.731, 3.674, 10.367]], "Si": [[3.961, 1.462, 9.751], [8.411, 1.468, 6.877], [7.716, 4.516, 3.522], [0.502, 4.739, 9.158], [5.268, 9.354, 9.22], [8.712, 6.71, 8.442], [0.633, 8.631, 8.474], [3.95, 0.603, 5.059], [2.082, 3.986, 4.825], [7.241, 0.302, 2.321], [5.225, 4.17, 10.362], [2.144, 7.519, 2.975], [5.947, 3.126, 5.748], [9.722, 8.395, 3.078]], "Y": [[4.505, 9.523, 2.252], [5.842, 6.33, 7.477], [3.218, 6.956, 0.163], [4.901, 5.98, 3.614], [1.27, 1.498, 7.281], [3.393, 8.242, 6.253], [10.049, 6.63, 5.682], [8.633, 2.78, 0.286], [9.92, 1.555, 3.493], [4.282, 2.55, 2.734], [8.361, 10.127, 9.188], [7.051, 7.25, 1.102], [7.017, 8.946, 5.317], [3.182, 4.414, 7.868]]}}, "structure_relaxed_by_dft": {"cubic_cell_side_angstrom": 10.396, "positions_angstrom": {"La": [[0.222, 4.924, 2.424], [1.374, 0.161, 0.647]], "O": [[5.106, 8.618, 7.793], [1.64, 8.321, 9.656], [9.94, 5.65, 8.112], [9.785, 1.529, 6.009], [4.894, 1.972, 5.246], [1.903, 5.476, 9.48], [6.969, 5.647, 2.638], [9.49, 8.073, 8.932], [6.766, 9.113, 2.381], [7.954, 0.584, 3.725], [4.896, 7.274, 1.822], [3.262, 0.78, 3.604], [7.316, 2.473, 6.28], [5.816, 1.073, 2.286], [4.56, 4.292, 1.469], [4.951, 9.73, 4.881], [1.018, 8.146, 6.977], [2.398, 8.736, 1.964], [6.385, 3.899, 4.329], [0.124, 1.94, 1.357], [5.344, 4.176, 6.793], [0.624, 7.477, 3.609], [5.729, 7.123, 5.373], [2.197, 6.171, 2.054], [0.229, 10.227, 8.644], [4.306, 3.065, 9.504], [2.886, 0.204, 6.207], [5.255, 0.619, 9.165], [3.504, 4.238, 4.072], [9.994, 4.558, 0.116], [4.173, 9.006, 10.344], [8.662, 1.828, 8.504], [8.121, 7.04, 6.93], [8.932, 5.174, 4.356], [8.052, 0.634, 0.914], [10.304, 9.852, 2.696], [2.399, 3.12, 6.188], [3.221, 7.53, 4.149], [2.615, 1.118, 8.994], [1.125, 3.146, 3.775], [6.717, 8.885, 9.809], [1.302, 5.338, 5.145], [4.821, 5.541, 9.535], [7.52, 6.304, 9.36], [8.504, 3.394, 2.601], [9.149, 7.528, 1.805], [3.597, 1.236, 0.934], [7.823, 10.328, 6.989], [0.949, 3.418, 8.394], [8.878, 8.251, 4.438], [3.638, 6.357, 7.216], [6.724, 3.713, 0.015]], "Si": [[3.974, 1.47, 9.753], [8.421, 1.471, 6.9], [7.718, 4.518, 3.509], [0.496, 4.745, 9.174], [5.271, 9.357, 9.229], [8.715, 6.714, 8.412], [0.631, 8.631, 8.471], [3.952, 0.609, 5.065], [2.084, 3.961, 4.837], [7.232, 0.292, 2.307], [5.216, 4.192, 10.393], [2.137, 7.51, 2.972], [5.952, 3.122, 5.751], [9.706, 8.397, 3.042]], "Y": [[4.505, 9.531, 2.27], [5.846, 6.325, 7.477], [3.21, 6.969, 0.169], [4.886, 5.973, 3.592], [1.272, 1.5, 7.289], [3.433, 8.238, 6.253], [10.054, 6.643, 5.655], [8.618, 2.778, 0.289], [9.91, 1.525, 3.482], [4.288, 2.552, 2.738], [8.365, 10.119, 9.202], [7.047, 7.238, 1.076], [7.017, 8.965, 5.311], [3.186, 4.408, 7.894]]}}, "run_times": ["a learned potential's quench at 7 K/ps in LAMMPS, 4 melts to a run, 4 runs (402 atoms): 3,582 to 4,452 s each on 4 vCPUs (AMD EPYC).", "a learned potential's quench of 6 small cells in LAMMPS (82 atoms): 290 s on 4 vCPUs (AMD EPYC).", "r²SCAN relaxation, 6 runs (82 atoms): 23 to 101 s each on 16 vCPUs (AMD EPYC).", "r²SCAN single point, 6 runs (82 atoms): 8 to 12 s each on 16 vCPUs (AMD EPYC, Intel Xeon).", "HSE06 single point, 6 runs (82 atoms): 21 to 54 s each on 16 vCPUs (AMD EPYC, Intel Xeon)."]}